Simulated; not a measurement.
{"series": "Thermal ALD from Mo(C6H6)2 and (CH3)3CNH2", "what_changes": "the film or its face", "about": "These values are gathered from the members' own records, and the series may have further members that aren't given here. A pair of members is compared in the methods that have both. The methods disagree on it if two put it in opposite orders, each by more than any stated margin, and it's otherwise too close to tell if one is within that margin. Signs are counted likewise. A percentage is null where the mean size is within the margin. Agreement between methods doesn't show that they're right.", "quantities": [{"quantity": "the lowest temperature at which one dose of the precursor by itself leaves a C atom a nm² in broken ligands, in K", "methods_and_checks": ["Our own mean-field simulations of thermal ALD on one face of the film, every 25 °C from 50 to 650 °C, with rate constants from plane-wave DFT: rev-vdW-DF2's structures and vibrations, and each functional's single points. Doses are 10 Pa of the precursor for 2 s and 100 Pa of each co-reactant for 10 s. optB88-vdW is close kin to rev-vdW-DF2, and RPBE has no dispersion, which can give a molecule a false barrier to landing. The model has only the film's own surface and buries free carbon only where a quantity says so, so it can miss the decomposition that ends a real window. It assumes that by-products never return, so that an uphill cycle can run, that a dose of Si or B limits itself, and that just one layer of a compound film can react in a cycle, and mixes freely. It also assumes that H and a co-reactant's own species don't crowd the precursor's, though in DFT's layers they do. Many windows rest on that, so a note gives rev-vdW-DF2's value with shared crowding where it differs. Each cycle has its own list of steps, whose choice can change a carbon-bearing precursor's growth hundreds of times, and decide whether there is any. A full layer can jam, since a step's products need their whole size in it, which can give a false lack of growth. Growth can be very sensitive to those sizes: making one residue 7% smaller cut one cycle's a hundredfold, and giving fragments that differ only in H their own sizes, in place of one, moved some onsets by over 200 K, in several functionals alike. Growth counts as the film's where it's near its composition, the precursor doesn't go on depositing with its residues, and no one foreign solid stays favoured, with over one atom a nm² of its foreign elements on the face, through all the doses (in unlimited growth, the precursor's) of the last cycle, or of most of the last ones where they swing. One usually is after some dose, so a real film may be impure. Growth doesn't count as self-limited where a longer dose of the precursor, or of a co-reactant with Al or Zn, was found to raise the deposit steeply, to several layers. All four functionals put every checked deposition from a halide, a carbonyl or RuO4 too far uphill, by about half of its enthalpy's mean size, so a lack of growth, or etching, may be false even where they agree. This model missed our pass mark against published processes (70% of each outcome right, and temperatures within 50 K, better than guessing their median and 75% in order). So did an earlier version, whose cases guided its changes. It ran at its own doses, on flat faces, and is fitted to no case, but wasn't built blind to any. Growth counted, self-limited or not, at any temperature that the paper tried, unless one foreign solid stayed favoured. The figures are rev-vdW-DF2's. Its new cases are too few for a pass. Of 6 processes that grew the metal, it grew it in 3, but all of those are just old cases with one more dose. In 6 that grew an oxide or a nitride, it grew no metal, but nothing else either. For 7 precursors, its temperatures of decomposition were a mean 219 K from the published ones (42% of the absolute temperature; +162 K with its sign), or 120 K (23%; +40 K) if their carbon can become graphite, against 85 K for guessing their median. Many of the published ones are only upper bounds, and one is disputed. On the old cases, which are no test of the changes, it grew the metal in 19 of the 24 that did (RPBE in 4, and rev-vdW-DF2 in 2 if every adsorbate crowds every other), and wrongly in 3 of the 11 that didn't. It was off by 78 K (16%; +58 K) in 18 lowest reported temperatures of growth, against 47 K for guessing, and by 267 K (50%; +255 K) in 8 of decomposition, or 126 K (24%; +37 K) with graphite, against 86 K. Temperatures outside 50 to 650 °C count as those ends, and without graphite 9 of the 15 precursors didn't decompose below 650 °C. Most of the processes that grew the metal burn the ligands of Ru, Rh or Ir, and none confirms the model's growth from a chloride, or of a silicide or an aluminide. The model also missed our pass mark on published processes for Co, Cu, Ni, Pt, W and four nitrides, with no silicide or aluminide among them. They were listed beforehand, but the model was then changed after runs on closely related cycles, and a few weren't calculated. In rev-vdW-DF2 it grew the metal in 13 of 15 that did (7 if every adsorbate crowds every other, and 4 in RPBE), though two of those were only a Cu precursor's own decomposition. The count stayed at 13 until more of nitrogen's steps were added, which made it 14, but that came after these results had been seen, so the gain is no test. It grew the metal in just 2 of 12 more that had been set aside as poorer tests. It grew a conducting nitride in 2 of 10 that did, and only from 450 °C. Of 28 that gave an oxide, another nitride or nothing, it wrongly grew the conductor in 11 (4 with that crowding), and nothing in 14. With O₂ or O₃ as the only co-reactant, all 12 processes of Co, Cu, Ni and W really gave oxides, but it gave the metal in 7. It was off by a mean 122 K (23% of the absolute temperature; +89 K with its sign) in 11 lowest reported temperatures of growth, most of all on the nitrides, against 79 K for guessing their median. In 11 temperatures of decomposition, many only bounds and none on Cu or Ni, it was off by 264 K (51%; +264 K), or 135 K (26%; +84 K) with graphite, against 66 K. Those figures count as 650 °C the 2 that didn't grow below that, and the 7 that didn't decompose (1 with graphite)."], "members": [{"member": "Mo(110)", "note": "Perhaps lower in rev-vdW-DF2, r²SCAN+rVV10, optB88-vdW and RPBE. The precursor's carbon has no sink in the model's main runs, so any that stays shuts the face, and limits the growth by assumption. A lack of deposition by the precursor alone, or a window's upper end, is therefore no sign that it's stable. In the other limit, if its carbon can also become graphite with no barrier, which may be too easy, the precursor alone first goes on depositing at 150 °C in rev-vdW-DF2. Only bare C atoms and chains become graphite, so any other fragments can jam the face, and delay that by over 100 K."}, {"member": "β-Mo₂N(001)", "note": "None up to 923 K in RPBE. Perhaps lower in rev-vdW-DF2, r²SCAN+rVV10 and optB88-vdW. On a nitride the model has only some of the states through which a real cycle may run, and the metal has to lose its halogens and organic ligands before it joins the film. That can decide the outcome, so a lack of growth may be false. The precursor's carbon has no sink in the model's main runs, so any that stays shuts the face, and limits the growth by assumption. A lack of deposition by the precursor alone, or a window's upper end, is therefore no sign that it's stable. In the other limit, if its carbon can also become graphite with no barrier, which may be too easy, the precursor alone first goes on depositing at 350 °C in rev-vdW-DF2. Only bare C atoms and chains become graphite, so any other fragments can jam the face, and delay that by over 100 K."}]}, {"quantity": "the lowest temperature at which the precursor by itself goes on depositing if its carbon can also become graphite with no barrier, in K", "methods_and_checks": ["Our own mean-field simulations of thermal ALD on one face of the film, every 25 °C from 50 to 650 °C, with rate constants from plane-wave DFT: rev-vdW-DF2's structures and vibrations, and each functional's single points. Doses are 10 Pa of the precursor for 2 s and 100 Pa of each co-reactant for 10 s. optB88-vdW is close kin to rev-vdW-DF2, and RPBE has no dispersion, which can give a molecule a false barrier to landing. The model has only the film's own surface and buries free carbon only where a quantity says so, so it can miss the decomposition that ends a real window. It assumes that by-products never return, so that an uphill cycle can run, that a dose of Si or B limits itself, and that just one layer of a compound film can react in a cycle, and mixes freely. It also assumes that H and a co-reactant's own species don't crowd the precursor's, though in DFT's layers they do. Many windows rest on that, so a note gives rev-vdW-DF2's value with shared crowding where it differs. Each cycle has its own list of steps, whose choice can change a carbon-bearing precursor's growth hundreds of times, and decide whether there is any. A full layer can jam, since a step's products need their whole size in it, which can give a false lack of growth. Growth can be very sensitive to those sizes: making one residue 7% smaller cut one cycle's a hundredfold, and giving fragments that differ only in H their own sizes, in place of one, moved some onsets by over 200 K, in several functionals alike. Growth counts as the film's where it's near its composition, the precursor doesn't go on depositing with its residues, and no one foreign solid stays favoured, with over one atom a nm² of its foreign elements on the face, through all the doses (in unlimited growth, the precursor's) of the last cycle, or of most of the last ones where they swing. One usually is after some dose, so a real film may be impure. Growth doesn't count as self-limited where a longer dose of the precursor, or of a co-reactant with Al or Zn, was found to raise the deposit steeply, to several layers. All four functionals put every checked deposition from a halide, a carbonyl or RuO4 too far uphill, by about half of its enthalpy's mean size, so a lack of growth, or etching, may be false even where they agree. This model missed our pass mark against published processes (70% of each outcome right, and temperatures within 50 K, better than guessing their median and 75% in order). So did an earlier version, whose cases guided its changes. It ran at its own doses, on flat faces, and is fitted to no case, but wasn't built blind to any. Growth counted, self-limited or not, at any temperature that the paper tried, unless one foreign solid stayed favoured. The figures are rev-vdW-DF2's. Its new cases are too few for a pass. Of 6 processes that grew the metal, it grew it in 3, but all of those are just old cases with one more dose. In 6 that grew an oxide or a nitride, it grew no metal, but nothing else either. For 7 precursors, its temperatures of decomposition were a mean 219 K from the published ones (42% of the absolute temperature; +162 K with its sign), or 120 K (23%; +40 K) if their carbon can become graphite, against 85 K for guessing their median. Many of the published ones are only upper bounds, and one is disputed. On the old cases, which are no test of the changes, it grew the metal in 19 of the 24 that did (RPBE in 4, and rev-vdW-DF2 in 2 if every adsorbate crowds every other), and wrongly in 3 of the 11 that didn't. It was off by 78 K (16%; +58 K) in 18 lowest reported temperatures of growth, against 47 K for guessing, and by 267 K (50%; +255 K) in 8 of decomposition, or 126 K (24%; +37 K) with graphite, against 86 K. Temperatures outside 50 to 650 °C count as those ends, and without graphite 9 of the 15 precursors didn't decompose below 650 °C. Most of the processes that grew the metal burn the ligands of Ru, Rh or Ir, and none confirms the model's growth from a chloride, or of a silicide or an aluminide. The model also missed our pass mark on published processes for Co, Cu, Ni, Pt, W and four nitrides, with no silicide or aluminide among them. They were listed beforehand, but the model was then changed after runs on closely related cycles, and a few weren't calculated. In rev-vdW-DF2 it grew the metal in 13 of 15 that did (7 if every adsorbate crowds every other, and 4 in RPBE), though two of those were only a Cu precursor's own decomposition. The count stayed at 13 until more of nitrogen's steps were added, which made it 14, but that came after these results had been seen, so the gain is no test. It grew the metal in just 2 of 12 more that had been set aside as poorer tests. It grew a conducting nitride in 2 of 10 that did, and only from 450 °C. Of 28 that gave an oxide, another nitride or nothing, it wrongly grew the conductor in 11 (4 with that crowding), and nothing in 14. With O₂ or O₃ as the only co-reactant, all 12 processes of Co, Cu, Ni and W really gave oxides, but it gave the metal in 7. It was off by a mean 122 K (23% of the absolute temperature; +89 K with its sign) in 11 lowest reported temperatures of growth, most of all on the nitrides, against 79 K for guessing their median. In 11 temperatures of decomposition, many only bounds and none on Cu or Ni, it was off by 264 K (51%; +264 K), or 135 K (26%; +84 K) with graphite, against 66 K. Those figures count as 650 °C the 2 that didn't grow below that, and the 7 that didn't decompose (1 with graphite)."], "members": [{"member": "Mo(110)", "note": "Perhaps lower in RPBE. The precursor's carbon has no sink in the model's main runs, so any that stays shuts the face, and limits the growth by assumption. A lack of deposition by the precursor alone, or a window's upper end, is therefore no sign that it's stable. In the other limit, if its carbon can also become graphite with no barrier, which may be too easy, the precursor alone first goes on depositing at 150 °C in rev-vdW-DF2. Only bare C atoms and chains become graphite, so any other fragments can jam the face, and delay that by over 100 K.", "rev-vdW-DF2": 423.0, "r²SCAN+rVV10": 423.0, "optB88-vdW": 423.0}, {"member": "β-Mo₂N(001)", "note": "No temperature can be given in RPBE. With shared crowding, 673 K. On a nitride the model has only some of the states through which a real cycle may run, and the metal has to lose its halogens and organic ligands before it joins the film. That can decide the outcome, so a lack of growth may be false. The precursor's carbon has no sink in the model's main runs, so any that stays shuts the face, and limits the growth by assumption. A lack of deposition by the precursor alone, or a window's upper end, is therefore no sign that it's stable. In the other limit, if its carbon can also become graphite with no barrier, which may be too easy, the precursor alone first goes on depositing at 350 °C in rev-vdW-DF2. Only bare C atoms and chains become graphite, so any other fragments can jam the face, and delay that by over 100 K.", "rev-vdW-DF2": 623.0, "r²SCAN+rVV10": 698.0, "optB88-vdW": 623.0}]}, {"quantity": "the width of the film's window of self-limited growth up to 400 °C, in K (25 for each temperature in it)", "methods_and_checks": ["Our own mean-field simulations of thermal ALD on one face of the film, every 25 °C from 50 to 650 °C, with rate constants from plane-wave DFT: rev-vdW-DF2's structures and vibrations, and each functional's single points. Doses are 10 Pa of the precursor for 2 s and 100 Pa of each co-reactant for 10 s. optB88-vdW is close kin to rev-vdW-DF2, and RPBE has no dispersion, which can give a molecule a false barrier to landing. The model has only the film's own surface and buries free carbon only where a quantity says so, so it can miss the decomposition that ends a real window. It assumes that by-products never return, so that an uphill cycle can run, that a dose of Si or B limits itself, and that just one layer of a compound film can react in a cycle, and mixes freely. It also assumes that H and a co-reactant's own species don't crowd the precursor's, though in DFT's layers they do. Many windows rest on that, so a note gives rev-vdW-DF2's value with shared crowding where it differs. Each cycle has its own list of steps, whose choice can change a carbon-bearing precursor's growth hundreds of times, and decide whether there is any. A full layer can jam, since a step's products need their whole size in it, which can give a false lack of growth. Growth can be very sensitive to those sizes: making one residue 7% smaller cut one cycle's a hundredfold, and giving fragments that differ only in H their own sizes, in place of one, moved some onsets by over 200 K, in several functionals alike. Growth counts as the film's where it's near its composition, the precursor doesn't go on depositing with its residues, and no one foreign solid stays favoured, with over one atom a nm² of its foreign elements on the face, through all the doses (in unlimited growth, the precursor's) of the last cycle, or of most of the last ones where they swing. One usually is after some dose, so a real film may be impure. Growth doesn't count as self-limited where a longer dose of the precursor, or of a co-reactant with Al or Zn, was found to raise the deposit steeply, to several layers. All four functionals put every checked deposition from a halide, a carbonyl or RuO4 too far uphill, by about half of its enthalpy's mean size, so a lack of growth, or etching, may be false even where they agree. This model missed our pass mark against published processes (70% of each outcome right, and temperatures within 50 K, better than guessing their median and 75% in order). So did an earlier version, whose cases guided its changes. It ran at its own doses, on flat faces, and is fitted to no case, but wasn't built blind to any. Growth counted, self-limited or not, at any temperature that the paper tried, unless one foreign solid stayed favoured. The figures are rev-vdW-DF2's. Its new cases are too few for a pass. Of 6 processes that grew the metal, it grew it in 3, but all of those are just old cases with one more dose. In 6 that grew an oxide or a nitride, it grew no metal, but nothing else either. For 7 precursors, its temperatures of decomposition were a mean 219 K from the published ones (42% of the absolute temperature; +162 K with its sign), or 120 K (23%; +40 K) if their carbon can become graphite, against 85 K for guessing their median. Many of the published ones are only upper bounds, and one is disputed. On the old cases, which are no test of the changes, it grew the metal in 19 of the 24 that did (RPBE in 4, and rev-vdW-DF2 in 2 if every adsorbate crowds every other), and wrongly in 3 of the 11 that didn't. It was off by 78 K (16%; +58 K) in 18 lowest reported temperatures of growth, against 47 K for guessing, and by 267 K (50%; +255 K) in 8 of decomposition, or 126 K (24%; +37 K) with graphite, against 86 K. Temperatures outside 50 to 650 °C count as those ends, and without graphite 9 of the 15 precursors didn't decompose below 650 °C. Most of the processes that grew the metal burn the ligands of Ru, Rh or Ir, and none confirms the model's growth from a chloride, or of a silicide or an aluminide. The model also missed our pass mark on published processes for Co, Cu, Ni, Pt, W and four nitrides, with no silicide or aluminide among them. They were listed beforehand, but the model was then changed after runs on closely related cycles, and a few weren't calculated. In rev-vdW-DF2 it grew the metal in 13 of 15 that did (7 if every adsorbate crowds every other, and 4 in RPBE), though two of those were only a Cu precursor's own decomposition. The count stayed at 13 until more of nitrogen's steps were added, which made it 14, but that came after these results had been seen, so the gain is no test. It grew the metal in just 2 of 12 more that had been set aside as poorer tests. It grew a conducting nitride in 2 of 10 that did, and only from 450 °C. Of 28 that gave an oxide, another nitride or nothing, it wrongly grew the conductor in 11 (4 with that crowding), and nothing in 14. With O₂ or O₃ as the only co-reactant, all 12 processes of Co, Cu, Ni and W really gave oxides, but it gave the metal in 7. It was off by a mean 122 K (23% of the absolute temperature; +89 K with its sign) in 11 lowest reported temperatures of growth, most of all on the nitrides, against 79 K for guessing their median. In 11 temperatures of decomposition, many only bounds and none on Cu or Ni, it was off by 264 K (51%; +264 K), or 135 K (26%; +84 K) with graphite, against 66 K. Those figures count as 650 °C the 2 that didn't grow below that, and the 7 that didn't decompose (1 with graphite)."], "members": [{"member": "Mo(110)", "note": "The precursor's carbon has no sink in the model's main runs, so any that stays shuts the face, and limits the growth by assumption. A lack of deposition by the precursor alone, or a window's upper end, is therefore no sign that it's stable. In the other limit, if its carbon can also become graphite with no barrier, which may be too easy, the precursor alone first goes on depositing at 150 °C in rev-vdW-DF2. Only bare C atoms and chains become graphite, so any other fragments can jam the face, and delay that by over 100 K. ", "rev-vdW-DF2": 0.0, "r²SCAN+rVV10": 0.0, "optB88-vdW": 0.0, "RPBE": 0.0}, {"member": "β-Mo₂N(001)", "note": "On a nitride the model has only some of the states through which a real cycle may run, and the metal has to lose its halogens and organic ligands before it joins the film. That can decide the outcome, so a lack of growth may be false. The precursor's carbon has no sink in the model's main runs, so any that stays shuts the face, and limits the growth by assumption. A lack of deposition by the precursor alone, or a window's upper end, is therefore no sign that it's stable. In the other limit, if its carbon can also become graphite with no barrier, which may be too easy, the precursor alone first goes on depositing at 350 °C in rev-vdW-DF2. Only bare C atoms and chains become graphite, so any other fragments can jam the face, and delay that by over 100 K. ", "rev-vdW-DF2": 0.0, "r²SCAN+rVV10": 0.0, "optB88-vdW": 0.0, "RPBE": 0.0}], "agreement": {"margin": 25.0, "all methods but RPBE": {"on_each_member's_sign": {"agree": 0, "disagree": 0, "too_close_to_tell": 2}, "on_each_pair's_order": {"agree": 0, "disagree": 0, "too_close_to_tell": 1}}, "all methods": {"on_each_member's_sign": {"agree": 0, "disagree": 0, "too_close_to_tell": 2}, "on_each_pair's_order": {"agree": 0, "disagree": 0, "too_close_to_tell": 1}}, "r²SCAN+rVV10 against rev-vdW-DF2": {"on_each_member's_sign": {"agree": 0, "disagree": 0, "too_close_to_tell": 2}, "on_each_pair's_order": {"agree": 0, "disagree": 0, "too_close_to_tell": 1}, "mean_difference": 0.0, "mean_absolute_difference_as_percent_of_the_mean_size": null, "mean_absolute_difference_in_changes_between_members_as_percent_of_their_mean_size": null}, "optB88-vdW against rev-vdW-DF2": {"on_each_member's_sign": {"agree": 0, "disagree": 0, "too_close_to_tell": 2}, "on_each_pair's_order": {"agree": 0, "disagree": 0, "too_close_to_tell": 1}, "mean_difference": 0.0, "mean_absolute_difference_as_percent_of_the_mean_size": null, "mean_absolute_difference_in_changes_between_members_as_percent_of_their_mean_size": null}, "RPBE against rev-vdW-DF2": {"on_each_member's_sign": {"agree": 0, "disagree": 0, "too_close_to_tell": 2}, "on_each_pair's_order": {"agree": 0, "disagree": 0, "too_close_to_tell": 1}, "mean_difference": 0.0, "mean_absolute_difference_as_percent_of_the_mean_size": null, "mean_absolute_difference_in_changes_between_members_as_percent_of_their_mean_size": null}}}]}